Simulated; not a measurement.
{"formula": "ZrPd6Pt2", "space_group": "P4_2/mnm", "property": "orbital make-up of the electronic states", "method": {"name": "r²SCAN, with Löwdin's projections of the states", "program": "our DFT code", "known_error": "In our tests on 61 crystals, our DFT code and VASP agreed within 0.05 eV on a centre and 1 point on a share nine times in ten, but another choice of orbitals often changes a share by 10 to 60% of itself, and typically moves a centre by 0.1 eV, or by 0.3 for an early metal's d and 0.7 for a metal's p."}, "notes": ["Our DFT code projects the states on free atoms' orbitals, made orthogonal by Löwdin's method, and our own script averages over energy, so counts and shares are approximate.", "A shell's centre is the mean energy of the middle 80% of its filled states, over all its element's atoms, and its marks are the means around their 10% and 90% points. Its count includes its share of the bonds, so a formally empty shell has one too.", "Energies are from the Fermi level, and states are counted down to −12 eV, or −17 for Zr 4d. A shell may have gaps between its marks, so its centre is a mean and needn't be a level. Weight in a distant band can pull a mark far out, and the centre too.", "Densities of states are of both spins, and are converged to about 5%, except beside narrow peaks and in dips. Those at the Fermi level are averaged over about 0.1 eV, so beside a steep edge they take in its tail.", "The rest of the states lies in shells that aren't named, such as most elements' outer s, or in no orbital, as between the atoms. Most metals' empty p shells aren't projected on, so their neighbours' counts and shares take in part of that weight.", "These states are calculated without spin–orbit coupling, which would split Pt 5d."], "structure": {"cell": {"a": 8.383, "c": 3.97}, "sites": [["Zr", "2a", 0, 0, 0], ["Pd", "4f", 0.3332, 0.3332, 0], ["Pd", "8i", -0.0004, 0.6674, 0], ["Pt", "4g", 0.3339, 0.6661, 0]], "relaxed_in": "r²SCAN", "starting_structure": "a guess, made by putting other elements into another crystal's structure, and relaxing or resizing it with learned potentials"}, "values": {"filled_shells": {"Zr 4d": {"electrons_per_atom": 2.7, "centre_eV": -3.25, "lower_mark_eV": -5.3, "upper_mark_eV": -1.0}, "Pd 4d": {"electrons_per_atom": 9.3, "centre_eV": -2.71, "lower_mark_eV": -4.8, "upper_mark_eV": -0.7}, "Pt 5d": {"electrons_per_atom": 9.0, "centre_eV": -3.02, "lower_mark_eV": -5.0, "upper_mark_eV": -0.7}}, "states_at_the_fermi_level_per_eV_per_atom": 0.97, "mean_states_per_eV_per_atom_in_ranges_from_the_fermi_level": {"−1.5 to 0 eV": 1.44, "−0.3 to 0 eV": 1.19, "0 to 0.3 eV": 0.6, "0 to 1.5 eV": 0.36}, "shares_at_the_fermi_level_percent": {"Pd 4d": 64, "Pt 5d": 25, "Zr 4d": 2, "the rest": 8}, "states_at_the_fermi_level_per_eV_per_atom_of_its_element": {"Zr 4d": 0.21, "Pd 4d": 0.94, "Pt 5d": 1.1}}, "ground_state": {"method": "r²SCAN", "program": "our DFT code", "energy_above_hull_meV_per_atom": 0, "magnetic_order": "none"}, "notes_on_the_results": {"notes": ["Within 1.5 eV of the Fermi level the density of states, per eV and atom and averaged over about 0.1 eV, is highest (1.80) at −0.95 eV. Within 1.5 eV of the Fermi level it is lowest (0.24) at +1.35 eV."]}, "run_times": {"this_property": ["Our DFT code, r²SCAN single point with density of states (18 atoms, 225 k-points, 1,088-point k-mesh for the density of states): 83 s on 16 vCPUs (Intel Xeon)."]}}